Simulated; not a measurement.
{"reaction": "Ta(CH3)3Cl2 + OH → Ta(CH2)(CH3)2Cl2 + H2O", "what": "Abstraction in the gas: OH takes H from C.", "about": "One reaction of two uncharged molecules in the gas. The first is a precursor for atomic layer or chemical vapour deposition, a fragment of one or the product of its earlier exchanges, and the other a co-reactant, etchant, by-product or radical that it may meet. Such reactions run where doses overlap, and are only analogues of those on a surface. The reaction was listed by rule, so the same pair may react faster in another way, and its molecules may never have been made. Each is taken as a monomer, though some, such as BH3 and many of Al's, dimerise. Formulas show which atoms are joined, and no multiple bonds.", "method": {"program": "PySCF 2.15.1, in Gaussian basis sets with density fitting. Elements beyond Kr have scalar-relativistic core potentials, and lighter ones no relativity.", "search": "The learned potential OrbMol-v2 searched each molecule's shapes, conformers and spins. It sought the path from random guesses with the bonds half made, and by drawing the free molecules together, and followed each saddle down on both sides. Isomers of one complex are taken to interconvert freely.", "structures": "The lowest few forms of each molecule and the lowest path's saddles were relaxed in ωB97X-D3(BJ), in def2-TZVP with def2-SVP on C and H. So were that path's intermediates, and the reactants' complex and the deepest one where the potential binds them by over 34 kJ/mol, in one whole spin. That functional also gave the harmonic vibrations (by finite differences), the dipoles, the Mayer bond orders and the Hirshfeld charges, whose free atoms are spherical, spin-restricted Hartree–Fock ones.", "energies": "Single points on those structures in def2-TZVPD, with no counterpoise correction. ωB97M-V is the main method, and each molecule has the spin that is lowest in it. Open shells are unrestricted, and so is a singlet saddle, pair's complex or molecule with a partly filled d shell, where ωB97X-D3(BJ) finds that lower. Those states were tested for stability only in that functional, from which the others start. The d⁰ molecules of Cr, Ru and Os were tested too, unless a doubt says otherwise, but are taken as open shells only where all four functionals prefer that by 8 kJ/mol or more, since exact exchange favours it. Other singlet molecules are restricted and untested. r²SCAN has no exact exchange, and usually puts barriers too low. Spin–orbit coupling is left out, but for the levels of free O, OH and halogen atoms, which are from separate first-order PBE0 runs in our DFT code.", "CCSD(T)": "On restricted Hartree–Fock orbitals with a frozen core, in def2-TZVPP, plus MP2's change on going to def2-QZVPP. It isn't extrapolated to a complete basis. Transition metals' outer s and p shells, and the d shells of Ga to Br and In to I, are correlated in these valence bases with no counterpoise correction, which overbinds their saddles and complexes (by up to 26 kJ/mol, or 39%, in a few tests in MP2).", "thermal_terms": "Ideal gases at 1 bar, of rigid rotors with unscaled harmonic vibrations, each in one conformer. The entropy of modes under about 100 cm⁻¹ is damped by Grimme's formula. All the methods share these terms.", "rates": "Transition-state theory from the free reactants over each saddle, with Eckart's tunnelling. That is in series with their meeting, as hard spheres 5 Å across, and with the products' parting, by detailed balance with such a meeting (or for a single product, with its falling apart at kT/h). They're forward rates, in the limit of high pressure, with any complex in a steady state. An error of 10 kJ/mol changes one eightfold at 300 °C. The shared entropies' error can be tenfold too, and isn't in the spread."}, "known_errors": ["Against measurements on small molecules, ωB97M-V missed three of our five marks. Its reaction enthalpies are off by 7 kJ/mol on average (8%) in 27 cases with no transition metal, which passed, and by 20 (24%) in 14 with one, which missed. Its 16 rates of abstraction are off threefold on average, which passed. Its 12 other rates are off twentyfold, and their changes between like cases by 106%, which missed. The worst are its only two of transition metals: Ti(NMe2)4 with NH3 is ten million times too slow, for no known reason, and Fe(CO)4 with H2, which changes spin, 20,000 times too fast. Its 20 activation energies are off by 7 kJ/mol (42%), which missed. In that order CCSD(T), which lacks that Ti case, is off by 6%, 16%, elevenfold, eightfold and 21%. Four more cases have no calculated rate. Nearly all the rates are of silanes and germanes, and none is of Mo, W, Ru, Rh or Ir, nor of an exchange between centres, a silylation, an addition to an oxo or a transfer of O.", "In 47 random cases with a rate, most of them small, a separate search from other random starts gave one over ten times higher in 1 (2%), by 300,000 times, and over ten times lower in 2.", "DFT refines only the potential's lowest saddle for a stage, unless that fails. "], "molecules": {"Ta(CH3)3Cl2": {"spin": "singlet", "reacting_bonds": ["C–H 1.10 Å, order 0.93"], "charges_e": ["Ta +0.68", "C -0.27"], "dipole_D": 0.05, "symmetry_number": 6}, "OH": {"spin": "doublet", "dipole_D": 1.75, "symmetry_number": 1}, "Ta(CH2)(CH3)2Cl2": {"search": "This form is from a further search, which made its ligands change places. It's 20 kJ/mol under the first search's in ωB97M-V, from which the path was sought.", "spin": "doublet", "charges_e": ["Ta +0.65"], "dipole_D": 0.53, "symmetry_number": 2}, "H2O": {"spin": "singlet", "reacting_bonds": ["O–H 0.96 Å, order 1.00"], "dipole_D": 2.05, "symmetry_number": 2}}, "reaction_enthalpy_at_298_K_kJ_mol": {"ωB97M-V": -82.8, "PW6B95-D3(BJ)": -85.1, "PBE0-D3(BJ)": -85.6, "r²SCAN-D4": -91.1, "CCSD(T)": -87.1, "range": "8.3 kJ/mol, 10% of their mean size", "signs": "agree"}, "of_which_zero_point_kJ_mol": -1.0, "reaction_entropy_at_298_K_J_mol_K": 21.9, "ωB97M-V_reaction_free_energy_at_1_bar_kJ_mol": {"100 °C": -91.0, "200 °C": -93.4, "300 °C": -95.7, "400 °C": -98.1}, "paths": [{"whole_spin": "doublet", "tries": 224, "path": "The lowest found. A lower one may exist.", "stages": [{"imaginary_mode_cm-1": "1380i", "enthalpy_over_the_free_reactants_at_298_K_kJ_mol": {"ωB97M-V": -34.6, "PW6B95-D3(BJ)": -33.6, "PBE0-D3(BJ)": -39.4, "r²SCAN-D4": -56.8, "CCSD(T)": -41.7, "range": "23.2 kJ/mol, 56% of their mean size", "signs": "agree"}, "of_which_zero_point_kJ_mol": 1.2, "entropy_at_298_K_J_mol_K": -149.3, "parting": ["C–H 1.36 Å, order 0.48"], "forming": ["O–H 1.26 Å, order 0.43"], "other_bonds_between_the_two": ["Ta–O 2.17 Å, order 0.60"], "charge_on_the_first_reactants_atoms_e": 0.11, "spin_on_them": 0.92, "structure_Å": "Ta 0.00 0.00 0.00; C -0.57 0.18 2.07; H -0.31 -0.79 2.53; H 0.10 0.95 2.50; H -1.61 0.43 2.33; C -1.73 1.54 0.08; H -1.54 2.55 0.47; H -1.30 1.22 -1.16; H -2.75 1.19 0.31; C 1.32 1.69 -0.40; H 1.83 1.94 0.56; H 0.81 2.60 -0.76; H 2.12 1.43 -1.11; Cl 1.93 -1.11 0.63; Cl -1.19 -1.89 -0.64; O -0.61 0.58 -2.00; H -0.01 1.23 -2.39"}], "lowest_complexes_found": [{"what": "the reactants' complex", "enthalpy_over_the_free_reactants_at_298_K_kJ_mol": {"ωB97M-V": -198.4, "PW6B95-D3(BJ)": -199.0, "PBE0-D3(BJ)": -192.1, "r²SCAN-D4": -208.9, "range": "16.8 kJ/mol, 8% of their mean size", "signs": "agree"}, "entropy_at_298_K_J_mol_K": -124.9, "parting": ["C–H 1.10 Å, order 0.94"], "forming": ["O–H 2.78 Å, order 0.00"], "other_bonds_between_the_two": ["Ta–O 1.86 Å, order 1.21"], "charge_on_the_first_reactants_atoms_e": 0.1, "spin_on_them": 0.98}]}], "rates": {"°C": [100, 200, 300, 400], "log10_rate_constant_cm3_per_molecule_and_s": {"ωB97M-V": [-9.6, -10.1, -10.5, -10.7], "PW6B95-D3(BJ)": [-9.7, -10.2, -10.6, -10.8], "PBE0-D3(BJ)": [-9.3, -9.7, -10.1, -10.4], "r²SCAN-D4": [-9.3, -9.2, -9.2, -9.4], "CCSD(T)": [-9.3, -9.5, -9.9, -10.2], "range": [0.4, 1.0, 1.4, 1.4]}, "ωB97M-V_log10_chance_per_collision": [-0.3, -0.9, -1.3, -1.6], "ωB97M-V_limited_at_300_°C_by": "a saddle", "ωB97M-V_tunnelling_factor_at_the_highest_saddle": [1.0, 1.0, 1.0, 1.0]}, "doubts": ["Some of these results are doubtful; see the notes after them."], "notes_on_the_results": {"doubts": ["Its highest saddle lies below the free reactants in electronic energy, where transition-state theory overstates the rate. No barrier was sought on the way into the complex before it.", "At 100 °C and 1 bar a complex's free energy in ωB97M-V is 61 kJ/mol under both the free reactants' and the products'. So once collisions have cooled it the pair can be held there, and the products may come far more slowly than this rate, which counts only free reactants."]}, "run_times": ["search over shapes, conformers and spins, with the learned potential OrbMol-v2, 4 runs (2 to 15 atoms): 9 to 43 s each on 4 vCPUs (AMD EPYC, Intel Xeon).", "ωB97X-D3(BJ) relaxations and vibrations, and single points in four functionals, in PySCF, 2 runs (14 to 15 atoms): 556 to 1,160 s each on 8 vCPUs (AMD EPYC, Intel Xeon).", "ωB97X-D3(BJ) relaxations and vibrations, and single points in four functionals, in PySCF, 2 runs (2 to 3 atoms): 7 to 18 s each on 4 vCPUs (AMD EPYC).", "search for a reaction's path, with the learned potential OrbMol-v2, 2 runs (17 atoms): 447 to 528 s each on 16 vCPUs (AMD EPYC).", "ωB97X-D3(BJ) saddle search and vibrations, and single points in four functionals, in PySCF (17 atoms): 1,762 s on 8 vCPUs (Intel Xeon).", "ωB97X-D3(BJ) relaxation of a complex, its vibrations, and single points in four functionals, in PySCF (17 atoms): 1,664 s on 8 vCPUs (Intel Xeon).", "CCSD(T) in a triple-zeta basis, and MP2 in that and a quadruple-zeta one, in PySCF, 2 runs (14 to 17 atoms): 9,853 to 22,746 s each on 32 vCPUs (Intel Xeon).", "CCSD(T) in a triple-zeta basis, and MP2 in that and a quadruple-zeta one, in PySCF (15 atoms): 2,307 s on 16 vCPUs (AMD EPYC).", "CCSD(T) in a triple-zeta basis, and MP2 in that and a quadruple-zeta one, in PySCF, 2 runs (2 to 3 atoms): 5 s each on 4 vCPUs (AMD EPYC).", "search for forms with the ligands in other places, with the learned potential OrbMol-v2 (14 atoms): 40 s on 4 vCPUs (AMD EPYC).", "ωB97X-D3(BJ) relaxations and vibrations, and single points in four functionals, in PySCF (14 atoms): 742 s on 16 vCPUs (AMD EPYC)."]}